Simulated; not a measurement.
{"formula": "In5AtBr4", "space_group": "C2/m", "property": "orbital make-up of the electronic states", "method": {"name": "r²SCAN+rVV10, with Löwdin's projections of the states", "program": "our DFT code", "known_error": "In our tests on 61 crystals, our DFT code and VASP agreed within 0.05 eV on a centre and 1 point on a share nine times in ten, but another choice of orbitals often changes a share by 10 to 60% of itself, and typically moves a centre by 0.1 eV, or by 0.3 for an early metal's d and 0.7 for a metal's p."}, "notes": ["Our DFT code projects the states on free atoms' orbitals, made orthogonal by Löwdin's method, and our own script averages over energy, so counts and shares are approximate.", "A shell's centre is the mean energy of the middle 80% of its filled states, over all its element's atoms, and its marks are the means around their 10% and 90% points. Its count includes its share of the bonds, so a formally empty shell has one too.", "Energies are from the valence-band top, and states are counted down to −17 eV. A shell may have gaps between its marks, so its centre is a mean and needn't be a level. Weight in a distant band can pull a mark far out, and the centre too.", "The shares of the highest filled and the lowest empty state are means over any states that are degenerate with them. Those within 0.3 eV can differ, since a flatter band nearby can outweigh that state.", "The rest of the states lies in shells that aren't named, such as most elements' outer s, or in no orbital, as between the atoms.", "These states are calculated without spin–orbit coupling, which would split At 6p, Br 4p and In 5p.", "The remaining notes are on the crystal's structure and ground state.", "Nearly all the compounds of At from which the hull is built are copies of like elements' compounds, so a missing competing phase is likelier than usual.", "Spin–orbit coupling, left out unless a result names it, is strong in At. In our r²SCAN tests it raised four astatides' formation energies by 0.2 eV per At atom, lowered KAtF₄'s by as much, and narrowed the astatides' gaps by up to 0.9 eV.", "With spin–orbit coupling a gap in r²SCAN+rVV10 is usually too narrow, so it needn't be nearer the real one than the gap without."], "caution": "The crystal's structure or ground state is in some doubt; see the notes after the results.", "values": {"filled_shells": {"In 5s": {"electrons_per_atom": 1.8, "centre_eV": -3.53, "lower_mark_eV": -6.0, "upper_mark_eV": -0.9}, "In 5p": {"electrons_per_atom": 1.0, "centre_eV": null, "lower_mark_eV": null, "upper_mark_eV": -1.6}, "At 6p": {"electrons_per_atom": 5.1, "centre_eV": -2.42, "lower_mark_eV": -4.5, "upper_mark_eV": -1.3}, "Br 4p": {"electrons_per_atom": 5.3, "centre_eV": -3.37, "lower_mark_eV": -5.2, "upper_mark_eV": -1.5}}, "shares_within_0.3_eV_of_the_valence_band_top_percent": {"In 5s": 53, "At 6p": 24, "Br 4p": 13, "In 5p": 8, "the rest": 1}, "shares_within_0.3_eV_of_the_conduction_band_bottom_percent": {"In 5p": 76, "In 5s": 7, "Br 4p": 6, "At 6p": 2, "the rest": 9}, "shares_of_the_highest_filled_state_percent": {"In 5s": 54, "At 6p": 24, "Br 4p": 15, "In 5p": 5, "the rest": 1}, "shares_of_the_lowest_empty_state_percent": {"In 5p": 74, "In 5s": 9, "Br 4p": 6, "the rest": 10}}, "structure": {"cell": {"a": 14.386, "b": 4.515, "c": 11.563, "beta": 115.86}, "sites": [["In", "2a", 0, 0, 0], ["In", "4i", 0.2067, 0, 0.8685], ["In", "4i", 0.3538, 0, 0.5683], ["At", "2c", 0, 0, 0.5], ["Br", "4i", 0.2206, 0, 0.2506], ["Br", "4i", 0.465, 0, 0.1754]], "relaxed_in": "r²SCAN+rVV10", "starting_structure": "a guess, made by putting other elements into another crystal's structure, with its cell estimated from like compounds, by learned potentials and a fit to DFT's volumes"}, "ground_state": {"method": "r²SCAN+rVV10", "program": "our DFT code", "energy_above_hull_meV_per_atom": 60, "magnetic_order": "none"}, "notes_on_the_results": {"notes": ["Part of In 5p lies far down, among the s bands, which pull its lower mark down to −14.6 eV, and can pull its centre too, which comes out at −4.67 eV, so neither is given as a value.", "The remaining notes are on the crystal's structure and ground state.", "At its size, the gap in r²SCAN+rVV10 is typically 20 to 40% too narrow, by our tests, and can be under half the real one."]}, "run_times": {"this_property": ["Our DFT code, r²SCAN+rVV10 single point with density of states (10 atoms, 6×6×6 k-mesh, 13×13×13 k-mesh for the density of states): 2.5 min on 16 vCPUs (Intel Xeon)."]}}